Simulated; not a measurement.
{"material": "Cmcm Zr₃AlN(010) on Cmcm Sr₂Ta₂O₇(010)", "family": "metals on semiconductors and insulators", "design": {"substrate": "Sr2Ta2O7", "film": "Zr3AlN", "fit": 1}, "method": "One abrupt interface between two stoichiometric slabs in vacuum, at 0 K, with the film strained to the substrate. Indices are on the axes of each space group's standard setting. Each crystal was relaxed beforehand in r²SCAN+rVV10 in VASP. The learned potential PET-MAD ranked its faces and endings, and with D3 chose the arrangement, and but for magnetic metals and some other magnets set the film's thinning and inner displacements and each slab's far face, which DFT holds as they are. r²SCAN+rVV10 in our DFT code (PAW, 480 eV, dipole correction) relaxed up to 6 Å on each side of the interface, and the same atoms of each slab alone, for up to three pairs of endings. The values are those of the pair with the highest work of separation less the cost of its two cuts, which is the potential's less what the bare slabs gain in DFT. Band edges are those of the unstrained bulk crystals in HSE06, plus any spin–orbit shift from r²SCAN in VASP, lined up by the atoms' potentials in each slab's middle, and followed to the interface along any field there.", "check_against_measurements": {"summary": "The barriers were compared with published measurements on 249 pairs, whatever face was measured and with a pair's two barriers related by its measured gap, and were 0.45 eV off for electrons and 0.53 for holes (root mean square), with the largest misses on wide gaps. Their differences between two substrates under one metal beat predicting none, though for electrons only narrowly without the gaps of over 5 eV, but those between two metals on one substrate didn't: they were 0.44 eV off against 0.38, though 70% of those measured at 0.2 eV or more had the right sign. The works were compared with those of 62 pairs, mostly from liquid drops on ceramics or glass and then raised by 28% (the median by which the solid metals' calculated surface energies exceed their liquids' measured surface tensions), and were 0.76 J/m² too high on average, most of all on nitrides, SiC and diamond, and their differences were worse than predicting none (1.04 against 0.54 J/m²). The dipole is unchecked. Where two metals' barriers were calculated to differ by 0.65 eV or more, the measured difference was typically a third of that, so a ranking of metals is the calculation's, and may not hold in real contacts. The 25 electron barriers that were calculated at 0.6 eV or less, with 1.5 eV or more for holes, were 0.5 eV too low on average. About a fifth of the library was added after this comparison: most of its magnets, ordered alloys and semimetals, every crystal of over 24 atoms, and those with Pr, Nd or a noble gas. Eleven electron barriers with those metals, seven of them Cr's, were then 0.77 eV off, or 0.43 without Cr on BN, which was 2.2 eV too low. Three more were stopped unfinished.", "properties": {"electron barrier": {"bar": "missed, with an error in a change of substrate of 0.63 eV, against a bar of 0.40 and 1.31 for predicting no change", "least_change_taken_as_resolved": "0.65 eV"}, "hole barrier": {"bar": "missed, with an error in a change of substrate of 0.80 eV, against a bar of 0.40 and 1.71 for predicting no change", "least_change_taken_as_resolved": "0.8 eV"}}, "failed": {"a barrier's change between two metals on one substrate": "an error of 0.44 eV, against a bar of 0.40 and 0.38 for predicting no change", "work of separation": "an error in a change of 1.04 J/m², against a bar of 0.45 and 0.54 for predicting no change"}}, "known_limit": "Against measurements of liquid metals on crystals with a gap, this method's works of separation did worse than predicting no change. They are those of ideal, clean faces, and can be many times the measured ones, above all on diamond, SiC and nitrides. Our DFT code often warns that a k-mesh, which is shifted off Γ, lacks the crystal's symmetry. For 107 bulk crystals with that warning, the HSE06 gaps were within 0.1 eV of VASP's. Its effect on the slabs is untested.", "warnings": ["Nothing tests how far the two crystals would react in time, or whether this interface could be grown. Other faces, endings or oxygen contents can give very different values."], "caution": "Some of these results are doubtful; see the notes after them.", "substrate": {"formula": "Sr2Ta2O7", "space_group": "Cmcm", "lattice_lengths_A": [3.955, 27.185, 5.689], "face": "(010)", "cells_in_the_ending": 1, "outer_planes_before_relaxing": "SrO₂, TaO at 1.6 Å", "on_the_relaxed_bare_face": "each element's outermost atom lies at a depth of 0.0 Å for O, 0.3 Å for Sr and 1.2 Å for Ta", "hse06_gap_eV": 4.36, "r2scan_rvv10_gap_without_spin_orbit_coupling_eV": 3.43, "spin_orbit_coupling_included": true, "bare_ionisation_energy_eV": 7.42, "bare_electron_affinity_eV": 3.07}, "film": {"formula": "Zr3AlN", "space_group": "Cmcm", "lattice_lengths_A": [3.361, 11.527, 8.983], "face": "(010)", "cells_in_the_ending": 1, "outer_planes_before_relaxing": "Zr₂, Zr at 0.9 Å, N₂ at 1.5 Å, Zr at 2.0 Å", "on_the_relaxed_bare_face": "each element's outermost atom lies at a depth of 0.0 Å for Zr, 1.3 Å for N and 4.3 Å for Al", "note": "The lattice lengths are the unstrained crystal's, and the bare levels the strained film's.", "bare_work_function_eV": 3.97}, "fit": "3 cells of Zr₃AlN(010) on 4 of Sr₂Ta₂O₇(010), with [100] along [20-1], in 90.0 Å² and 236 atoms; the film is strained by +2.9% and −3.5% in the plane and +0.6% along its normal", "values": {"electron_barrier_eV": -0.14, "hole_barrier_eV": 4.5, "work_of_separation_J_per_m2": 1.77, "shortest_distance_across_A": 2.08, "interface_dipole_eV": 1.04}, "standard_errors": {"electron_barrier_eV": 0.2, "hole_barrier_eV": 0.2, "interface_dipole_eV": 0.2}, "definitions": {"electron_barrier_eV": "The substrate's conduction edge less the Fermi level.", "hole_barrier_eV": "The Fermi level less the substrate's valence edge.", "work_of_separation_J_per_m2": "The energy to part the interface into two relaxed slabs, with the film still strained.", "shortest_distance_across_A": "The shortest distance between an atom of the substrate and one of the film.", "interface_dipole_eV": "How far joining raises the film's levels against the substrate's, from where a common vacuum level puts them.", "standard_errors": "Rough allowances for tied endings, a field in a slab, charge in r²SCAN's bands or a semimetal's gap on the k-mesh. They aren't statistical, and leave out the method's own error."}, "search": ["the learned potential PET-MAD, with D3's dispersion, relaxed 30 placings of 3 pairs of endings, and has a work of separation of 2.03 J/m² for this one", "Sr₂Ta₂O₇ ends, before relaxing and in one cell of its face, in SrO₂, TaO at 1.6 Å", "Zr₃AlN ends, before relaxing and in one cell of its face, in Zr₂, Zr at 0.9 Å, N₂ at 1.5 Å, Zr at 2.0 Å"], "other_endings": ["in the same DFT with Zr₃AlN ending in Al₂, Zr₂ at 1.5 Å, Zr at 2.4 Å, N₂ at 2.9 Å, which ranks 0.80 J/m² behind: electron barrier 0.04 eV, hole barrier 4.32 eV, dipole +1.06 eV and work of separation 0.97 J/m², with a bare work function of 4.17 eV for Zr₃AlN and Al–O nearest across (its joined cell's furthest atom, of Sr, moved 1.23 Å; less sure, for charge in r²SCAN's own bands and a rearranged joined cell)", "in the same DFT with Zr₃AlN ending in Al, Zr₂ at 1.5 Å, Zr at 2.4 Å, N₂ at 2.9 Å (the cut goes through a plane of Al₂, and leaves it partly filled, with Al), which ranks 1.07 J/m² behind: electron barrier −0.01 eV, hole barrier 4.37 eV, dipole +1.72 eV and work of separation 0.66 J/m², with a bare work function of 4.78 eV for Zr₃AlN and Al–O nearest across (its joined cell's furthest atom, of Sr, moved 1.62 Å; less sure, for charge in r²SCAN's own bands, a negative barrier and a rearranged joined cell)"], "bonding": "shortest distance across 2.08 Å (Zr–O, the film's atom first); contacts within 1.17 times their covalent radii and 0.7 Å of both atoms' shortest: Zr–O 20.0 per nm² at 2.08–2.56 Å", "structure": {"cell_A": [[7.91, 5.689, 0.0], [-7.91, 5.689, 0.0], [0.0, 0.0, 50.4]], "symbols": "Sr O O Ta O O O Ta Sr O O O O Sr Ta O O O Ta O O Sr Sr O O Ta O O O Ta Sr O O O O Sr Ta O O O Ta O O Sr Sr O O Ta O O O Ta Sr O O O O Sr Ta O O O Ta O O Sr Sr O O Ta O O O Ta Sr O O O O Sr Ta O O O Ta O O Sr Sr O O Ta O O O Ta Sr O O O O Sr Ta O O O Ta O O Sr Sr O O Ta O O O Ta Sr O O O O Sr Ta O O O Ta O O Sr Sr O O Ta O O O Ta Sr O O O O Sr Ta O O O Ta O O Sr Sr O O Ta O O O Ta Sr O O O O Sr Ta O O O Ta O O Sr Al Al Zr Zr Zr N N Zr Zr Zr Al Al Zr Zr Zr N N Zr Zr Zr Al Al Zr Zr Zr N N Zr Zr Zr Al Al Zr Zr Zr N N Zr Zr Zr Al Al Zr Zr Zr N N Zr Zr Zr Al Al Zr Zr Zr N N Zr Zr Zr", "substrate_atoms": 176, "positions_from_the_learned_potential_A": [[3.96, 4.26, 7.63], [-1.98, 8.55, 7.12], [-1.98, 5.66, 7.14], [-1.98, 7.11, 8.24], [-3.95, 7.11, 8.61], [-1.98, 8.51, 9.96], [-1.98, 5.72, 9.97], [-1.97, 9.96, 11.2], [-3.95, 7.11, 11.21], [3.95, 4.27, 11.41], [-1.98, 8.53, 12.69], [-1.98, 5.69, 12.69], [-0.0, 7.11, 13.97], [-0.0, 9.96, 14.14], [-1.98, 7.11, 14.18], [-1.98, 8.58, 15.39], [5.93, 5.64, 15.39], [-0.0, 9.96, 16.75], [-1.98, 9.96, 17.04], [-1.98, 8.6, 18.31], [5.93, 5.63, 18.31], [-0.0, 7.11, 18.47], [-1.98, 9.96, 20.49], [-3.95, 8.47, 20.66], [-3.95, 5.75, 20.66], [-3.95, 7.11, 21.93], [-1.98, 7.11, 22.21], [-0.0, 8.49, 23.57], [-0.0, 5.74, 23.57], [3.95, 4.27, 24.78], [-1.98, 7.11, 24.82], [-1.98, 9.96, 25.0], [-3.95, 8.53, 26.28], [-3.95, 5.69, 26.28], [-1.97, 7.13, 27.73], [-1.95, 9.96, 27.64], [-3.96, 7.12, 27.68], [3.84, 2.79, 29.15], [3.84, 5.63, 29.02], [-2.0, 9.83, 30.12], [3.97, 4.31, 30.56], [0.01, 8.26, 31.89], [6.82, 5.2, 32.19], [-2.02, 7.27, 30.49], [0.0, 4.26, 7.63], [1.98, 2.86, 7.12], [-5.93, 5.66, 7.14], [-5.93, 7.11, 8.24], [0.0, 1.42, 8.61], [1.97, 2.82, 9.96], [-5.93, 5.72, 9.97], [1.98, 4.27, 11.2], [0.01, 1.42, 11.21], [0.0, 4.27, 11.41], [1.98, 2.84, 12.69], [-5.93, 5.69, 12.69], [-3.95, 7.11, 13.97], [3.95, 4.27, 14.14], [1.98, 1.42, 14.18], [1.98, 2.89, 15.39], [1.98, 5.64, 15.39], [3.95, 4.27, 16.75], [1.98, 4.27, 17.04], [1.98, 2.91, 18.31], [1.98, 5.63, 18.31], [-3.95, 7.11, 18.47], [1.98, 4.27, 20.49], [0.0, 2.78, 20.66], [0.0, 0.06, 20.66], [0.0, 1.42, 21.93], [1.98, 1.42, 22.21], [-3.95, 8.49, 23.57], [-3.95, 5.74, 23.57], [0.0, 4.27, 24.78], [1.98, 1.42, 24.82], [1.98, 4.27, 25.0], [0.0, 2.84, 26.28], [0.0, 0.0, 26.28], [-5.93, 7.03, 27.63], [1.97, 4.26, 27.65], [0.02, 1.44, 27.73], [0.23, 2.93, 29.01], [0.09, 5.73, 29.2], [2.03, 4.02, 30.8], [-0.05, 4.26, 30.65], [-3.61, 8.78, 32.17], [3.88, 5.99, 31.65], [-5.93, 7.03, 30.43], [0.0, 9.95, 7.63], [1.98, 8.55, 7.12], [1.98, 5.66, 7.14], [1.98, 7.11, 8.24], [0.0, 7.11, 8.61], [1.97, 8.51, 9.96], [1.98, 5.72, 9.97], [-5.93, 4.27, 11.2], [0.01, 7.11, 11.21], [0.0, 9.96, 11.41], [1.98, 8.53, 12.69], [1.98, 5.69, 12.69], [3.95, 7.11, 13.97], [-3.95, 4.27, 14.14], [1.98, 7.11, 14.18], [1.98, 8.58, 15.39], [-5.93, 5.64, 15.39], [-3.95, 4.27, 16.75], [1.98, 9.96, 17.04], [1.98, 8.6, 18.31], [-5.93, 5.63, 18.31], [3.95, 7.11, 18.47], [1.98, 9.96, 20.49], [0.0, 8.47, 20.66], [0.0, 5.75, 20.66], [-0.0, 7.11, 21.93], [1.98, 7.11, 22.21], [3.95, 8.49, 23.57], [3.95, 5.74, 23.57], [0.0, 9.96, 24.78], [1.98, 7.11, 24.82], [-5.93, 4.27, 25.0], [0.0, 8.53, 26.28], [0.0, 5.69, 26.28], [1.97, 7.09, 27.61], [1.95, 9.96, 27.68], [0.0, 7.12, 27.71], [0.09, 8.57, 29.1], [0.01, 0.09, 29.24], [-5.92, 4.26, 30.4], [-0.02, 9.95, 30.72], [-3.6, 2.93, 31.84], [-4.07, 5.58, 32.05], [1.94, 7.17, 30.32], [-3.95, 4.26, 7.63], [-1.98, 2.86, 7.12], [5.93, 5.66, 7.14], [5.93, 7.11, 8.24], [3.96, 7.11, 8.61], [-1.98, 2.82, 9.96], [5.93, 5.72, 9.97], [-1.97, 4.27, 11.2], [3.96, 7.11, 11.21], [-3.95, 4.27, 11.41], [-1.98, 2.84, 12.69], [5.93, 5.69, 12.69], [-0.0, 1.42, 13.97], [0.0, 4.27, 14.14], [-1.98, 1.42, 14.18], [-1.98, 2.89, 15.39], [-1.98, 5.64, 15.39], [0.0, 4.27, 16.75], [-1.98, 4.27, 17.04], [-1.98, 2.91, 18.31], [-1.98, 5.63, 18.31], [-0.0, 1.42, 18.47], [-1.98, 4.27, 20.49], [3.95, 8.47, 20.66], [3.95, 5.75, 20.66], [3.95, 7.11, 21.93], [-1.98, 1.42, 22.21], [-0.0, 2.8, 23.57], [-0.0, 0.05, 23.57], [-3.95, 4.27, 24.78], [-1.98, 1.42, 24.82], [-1.98, 4.27, 25.0], [3.95, 8.53, 26.28], [3.95, 5.69, 26.28], [-1.98, 1.44, 27.75], [-1.94, 4.28, 27.6], [3.93, 7.11, 27.66], [3.8, 8.5, 29.07], [-3.94, 5.73, 29.12], [-1.99, 3.98, 29.99], [-3.93, 4.29, 30.5], [-0.04, 2.54, 31.66], [-1.22, 5.4, 31.83], [5.83, 7.14, 30.41], [1.2, 10.43, 43.28], [-0.12, 3.79, 43.19], [-4.25, 4.06, 41.97], [1.38, 1.62, 41.97], [-1.44, 2.84, 40.87], [-2.75, 4.74, 40.47], [-0.12, 0.94, 40.48], [1.2, 10.43, 40.03], [-1.25, 5.41, 38.99], [1.01, 2.16, 39.0], [-5.38, 5.67, 37.66], [-1.43, 2.84, 37.67], [2.27, 8.89, 36.08], [0.17, 0.57, 36.18], [-0.15, 3.82, 35.38], [-1.46, 5.74, 34.67], [1.18, 1.99, 34.67], [-0.09, 9.48, 33.83], [-2.45, 4.3, 33.26], [-0.31, 1.26, 33.29], [-1.44, 8.53, 43.28], [5.16, 7.59, 43.19], [1.02, 7.85, 41.97], [6.65, 5.41, 41.97], [3.84, 6.64, 40.87], [2.52, 8.53, 40.47], [5.15, 4.73, 40.48], [-1.44, 8.53, 40.03], [-3.88, 3.52, 38.99], [6.28, 5.96, 39.0], [-0.08, 9.48, 37.68], [3.84, 6.64, 37.67], [-0.37, 7.04, 36.13], [5.43, 4.36, 36.21], [5.21, 7.56, 35.36], [-4.09, 3.75, 34.62], [6.49, 5.66, 34.8], [-2.91, 7.69, 34.09], [3.18, 7.66, 33.33], [4.92, 5.05, 33.33], [-4.07, 6.63, 43.28], [2.52, 5.69, 43.19], [-1.62, 5.96, 41.97], [4.02, 3.52, 41.97], [1.2, 4.74, 40.87], [-0.12, 6.64, 40.47], [2.51, 2.84, 40.48], [-4.07, 6.64, 40.03], [1.39, 7.31, 38.99], [3.65, 4.06, 39.0], [-2.76, 7.56, 37.65], [1.19, 4.73, 37.68], [-3.02, 5.09, 36.13], [2.74, 2.48, 36.13], [2.49, 5.66, 35.39], [1.27, 7.59, 34.62], [3.74, 3.86, 34.74], [-5.35, 5.72, 33.92], [0.09, 6.3, 33.23], [2.06, 3.46, 33.16]], "relaxed_positions_A": [[3.96, 4.26, 7.63], [-1.98, 8.55, 7.12], [-1.98, 5.66, 7.14], [-1.98, 7.11, 8.24], [-3.95, 7.11, 8.61], [-1.98, 8.51, 9.96], [-1.98, 5.72, 9.97], [-1.97, 9.96, 11.2], [-3.95, 7.11, 11.21], [3.95, 4.27, 11.41], [-1.98, 8.53, 12.69], [-1.98, 5.69, 12.69], [0.0, 7.11, 13.97], [0.0, 9.96, 14.14], [-1.98, 7.11, 14.18], [-1.98, 8.58, 15.39], [5.93, 5.64, 15.39], [0.0, 9.96, 16.75], [-1.98, 9.96, 17.04], [-1.98, 8.6, 18.31], [5.93, 5.63, 18.31], [0.0, 7.11, 18.47], [-1.98, 9.96, 20.49], [-3.95, 8.47, 20.66], [-3.95, 5.75, 20.66], [-3.95, 7.11, 21.93], [-1.98, 7.11, 22.21], [0.0, 8.49, 23.57], [0.0, 5.74, 23.57], [3.95, 4.27, 24.78], [-1.98, 7.11, 24.82], [-1.98, 9.96, 25.0], [-3.95, 8.53, 26.28], [-3.95, 5.69, 26.28], [-1.98, 7.12, 27.76], [-1.95, 9.96, 27.64], [-3.96, 7.11, 27.68], [3.84, 2.77, 29.15], [3.78, 5.58, 29.01], [-1.99, 9.88, 30.11], [3.96, 4.28, 30.57], [0.09, 8.38, 31.94], [6.93, 5.27, 32.18], [-2.01, 7.27, 30.54], [0.0, 4.26, 7.63], [1.98, 2.86, 7.12], [-5.93, 5.66, 7.14], [-5.93, 7.11, 8.24], [0.0, 1.42, 8.61], [1.97, 2.82, 9.96], [-5.93, 5.72, 9.97], [1.98, 4.27, 11.2], [0.01, 1.42, 11.21], [0.0, 4.27, 11.41], [1.98, 2.84, 12.69], [-5.93, 5.69, 12.69], [-3.95, 7.11, 13.97], [3.95, 4.27, 14.14], [1.98, 1.42, 14.18], [1.98, 2.89, 15.39], [1.98, 5.64, 15.39], [3.95, 4.27, 16.75], [1.98, 4.27, 17.04], [1.98, 2.91, 18.31], [1.98, 5.63, 18.31], [-3.95, 7.11, 18.47], [1.98, 4.27, 20.49], [0.0, 2.78, 20.66], [0.0, 0.06, 20.66], [0.0, 1.42, 21.93], [1.98, 1.42, 22.21], [-3.95, 8.49, 23.57], [-3.95, 5.74, 23.57], [0.0, 4.27, 24.78], [1.98, 1.42, 24.82], [1.98, 4.27, 25.0], [0.0, 2.84, 26.28], [0.0, 0.0, 26.28], [-5.93, 7.03, 27.62], [1.96, 4.25, 27.65], [0.02, 1.44, 27.73], [0.22, 2.95, 28.98], [0.15, 5.69, 29.24], [2.05, 3.94, 30.9], [-0.05, 4.24, 30.71], [-3.47, 8.79, 32.16], [3.95, 5.93, 31.64], [-5.94, 7.02, 30.48], [0.0, 9.95, 7.63], [1.98, 8.55, 7.12], [1.98, 5.66, 7.14], [1.98, 7.11, 8.24], [0.0, 7.11, 8.61], [1.97, 8.51, 9.96], [1.98, 5.72, 9.97], [-5.93, 4.27, 11.2], [0.01, 7.11, 11.21], [0.0, 9.96, 11.41], [1.98, 8.53, 12.69], [1.98, 5.69, 12.69], [3.95, 7.11, 13.97], [-3.95, 4.27, 14.14], [1.98, 7.11, 14.18], [1.98, 8.58, 15.39], [-5.93, 5.64, 15.39], [-3.95, 4.27, 16.75], [1.98, 9.96, 17.04], [1.98, 8.6, 18.31], [-5.93, 5.63, 18.31], [3.95, 7.11, 18.47], [1.98, 9.96, 20.49], [0.0, 8.47, 20.66], [0.0, 5.75, 20.66], [0.0, 7.11, 21.93], [1.98, 7.11, 22.21], [3.95, 8.49, 23.57], [3.95, 5.74, 23.57], [0.0, 9.96, 24.78], [1.98, 7.11, 24.82], [-5.93, 4.27, 25.0], [0.0, 8.53, 26.28], [0.0, 5.69, 26.28], [1.96, 7.1, 27.61], [1.94, 9.95, 27.68], [0.01, 7.11, 27.72], [0.08, 8.55, 29.11], [0.01, 0.07, 29.22], [-5.94, 4.28, 30.43], [-0.04, 9.94, 30.69], [-3.62, 2.93, 31.83], [-4.07, 5.57, 32.04], [1.96, 7.18, 30.36], [-3.95, 4.26, 7.63], [-1.98, 2.86, 7.12], [5.93, 5.66, 7.14], [5.93, 7.11, 8.24], [3.96, 7.11, 8.61], [-1.98, 2.82, 9.96], [5.93, 5.72, 9.97], [-1.97, 4.27, 11.2], [3.96, 7.11, 11.21], [-3.95, 4.27, 11.41], [-1.98, 2.84, 12.69], [5.93, 5.69, 12.69], [0.0, 1.42, 13.97], [0.0, 4.27, 14.14], [-1.98, 1.42, 14.18], [-1.98, 2.89, 15.39], [-1.98, 5.64, 15.39], [0.0, 4.27, 16.75], [-1.98, 4.27, 17.04], [-1.98, 2.91, 18.31], [-1.98, 5.63, 18.31], [0.0, 1.42, 18.47], [-1.98, 4.27, 20.49], [3.95, 8.47, 20.66], [3.95, 5.75, 20.66], [3.95, 7.11, 21.93], [-1.98, 1.42, 22.21], [0.0, 2.8, 23.57], [0.0, 0.05, 23.57], [-3.95, 4.27, 24.78], [-1.98, 1.42, 24.82], [-1.98, 4.27, 25.0], [3.95, 8.53, 26.28], [3.95, 5.69, 26.28], [-1.98, 1.43, 27.76], [-1.94, 4.25, 27.64], [3.92, 7.1, 27.67], [3.8, 8.5, 29.08], [-3.98, 5.7, 29.09], [-2.0, 4.05, 30.07], [-3.96, 4.31, 30.51], [-0.13, 2.42, 31.52], [-1.14, 5.47, 31.85], [5.82, 7.13, 30.43], [1.3, 10.46, 43.32], [-0.02, 3.82, 43.24], [-4.15, 4.09, 42.01], [1.48, 1.65, 42.01], [-1.34, 2.88, 40.92], [-2.65, 4.77, 40.52], [-0.02, 0.97, 40.52], [1.3, 10.46, 40.08], [-1.15, 5.45, 39.04], [1.11, 2.2, 39.04], [-5.28, 5.71, 37.71], [-1.33, 2.88, 37.69], [2.37, 8.92, 36.09], [0.25, 0.63, 36.23], [-0.03, 3.82, 35.38], [-1.36, 5.73, 34.73], [1.3, 1.98, 34.72], [-0.04, 9.49, 33.95], [-2.36, 4.34, 33.31], [-0.24, 1.35, 33.34], [-1.34, 8.56, 43.32], [5.26, 7.62, 43.24], [1.12, 7.89, 42.01], [6.75, 5.45, 42.01], [3.94, 6.67, 40.92], [2.62, 8.57, 40.52], [5.25, 4.77, 40.52], [-1.34, 8.56, 40.08], [-3.78, 3.55, 39.04], [6.38, 5.99, 39.04], [0.02, 9.52, 37.72], [3.93, 6.68, 37.67], [-0.27, 7.03, 36.16], [5.5, 4.43, 36.27], [5.32, 7.61, 35.37], [-3.99, 3.79, 34.66], [6.59, 5.69, 34.83], [-2.77, 7.73, 34.19], [3.26, 7.69, 33.37], [5.04, 5.09, 33.38], [-3.98, 6.67, 43.32], [2.62, 5.72, 43.24], [-1.52, 5.99, 42.01], [4.11, 3.55, 42.01], [1.3, 4.77, 40.92], [-0.02, 6.67, 40.52], [2.61, 2.87, 40.52], [-3.97, 6.67, 40.08], [1.49, 7.34, 39.04], [3.75, 4.09, 39.04], [-2.67, 7.59, 37.69], [1.28, 4.77, 37.69], [-2.9, 5.09, 36.18], [2.85, 2.52, 36.18], [2.58, 5.67, 35.4], [1.35, 7.63, 34.67], [3.87, 3.89, 34.77], [-5.25, 5.79, 34.02], [0.23, 6.24, 33.32], [2.2, 3.5, 33.26]], "largest_force_eV_per_A": 0.067}, "notes_on_the_results": {"warnings": ["The Fermi level has reached r²SCAN's own conduction band, whose carriers hold it back, so the barriers are less sure. The edges are read just behind the relaxed atoms.", "A negative barrier's size isn't reliable, since the edges were corrected after the charge had settled, and the k-mesh misses the band's extremum. It means that there is little or no barrier, and that the other is about the gap.", "The joined cell has rearranged, moving an atom of Sr in Sr₂Ta₂O₇ by 1.7 Å, and another search could end elsewhere."]}, "run_times": ["structure search with the learned potential PET-MAD and D3 (236 atoms): 764 s on 16 vCPUs (AMD EPYC).", "r²SCAN+rVV10 potentials and edges of a bulk crystal in our DFT code (22 atoms): 7 s on 16 vCPUs (AMD EPYC).", "HSE06 band edges of a bulk crystal in our DFT code (22 atoms): 16 s on 60 vCPUs (Intel Xeon).", "r²SCAN+rVV10 relaxation of a slab in our DFT code, 7 runs (60 to 236 atoms): 72 to 1,511 s each on 16 vCPUs (Intel Xeon).", "r²SCAN+rVV10 single point of a slab in our DFT code, 3 runs (236 atoms): 451 to 860 s each on 60 vCPUs (Intel Xeon).", "r²SCAN+rVV10 single point of a slab in our DFT code, 4 runs (60 to 176 atoms): 52 to 753 s each on 16 vCPUs (Intel Xeon)."]}